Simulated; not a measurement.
{"reaction": "SiBr4 + HCOOH → SiBr3OCHO + HBr", "what": "Protolysis in the gas: the HCOO of HCOOH takes the place of Br on Si, and that leaves with its H.", "about": "One reaction of two uncharged molecules in the gas. The first is a precursor for atomic layer or chemical vapour deposition, a fragment of one or the product of its earlier exchanges, and the other a co-reactant, etchant, by-product or radical that it may meet. Such reactions run where doses overlap, and are only analogues of those on a surface. The reaction was listed by rule, so the same pair may react faster in another way, and its molecules may never have been made. Each is taken as a monomer, though some, such as BH3 and many of Al's, dimerise. Formulas show which atoms are joined, and no multiple bonds.", "method": {"program": "PySCF 2.15.1, in Gaussian basis sets with density fitting. Elements beyond Kr have scalar-relativistic core potentials, and lighter ones no relativity.", "search": "The learned potential OrbMol-v2 searched each molecule's shapes, conformers and spins. It sought the path from random guesses with the bonds half made, and by drawing the free molecules together, and followed each saddle down on both sides. Isomers of one complex are taken to interconvert freely.", "structures": "The lowest few forms of each molecule and the lowest path's saddles were relaxed in ωB97X-D3(BJ), in def2-TZVP with def2-SVP on C and H. So were that path's intermediates, and the reactants' complex and the deepest one where the potential binds them by over 34 kJ/mol, in one whole spin. That functional also gave the harmonic vibrations (by finite differences), the dipoles, the Mayer bond orders and the Hirshfeld charges, whose free atoms are spherical, spin-restricted Hartree–Fock ones.", "energies": "Single points on those structures in def2-TZVPD, with no counterpoise correction. ωB97M-V is the main method, and each molecule has the spin that is lowest in it. Open shells are unrestricted, and so is a singlet saddle, pair's complex or molecule with a partly filled d shell, where ωB97X-D3(BJ) finds that lower. Those states were tested for stability only in that functional, from which the others start. The d⁰ molecules of Cr, Ru and Os were tested too, unless a doubt says otherwise, but are taken as open shells only where all four functionals prefer that by 8 kJ/mol or more, since exact exchange favours it. Other singlet molecules are restricted and untested. r²SCAN has no exact exchange, and usually puts barriers too low. Spin–orbit coupling is left out, but for the levels of free O, OH and halogen atoms, which are from separate first-order PBE0 runs in our DFT code.", "CCSD(T)": "On restricted Hartree–Fock orbitals with a frozen core, in def2-TZVPP, plus MP2's change on going to def2-QZVPP. It isn't extrapolated to a complete basis. Transition metals' outer s and p shells, and the d shells of Ga to Br and In to I, are correlated in these valence bases with no counterpoise correction, which overbinds their saddles and complexes (by up to 26 kJ/mol, or 39%, in a few tests in MP2).", "thermal_terms": "Ideal gases at 1 bar, of rigid rotors with unscaled harmonic vibrations, each in one conformer. The entropy of modes under about 100 cm⁻¹ is damped by Grimme's formula. All the methods share these terms.", "rates": "Transition-state theory from the free reactants over each saddle, with Eckart's tunnelling. That is in series with their meeting, as hard spheres 5 Å across, and with the products' parting, by detailed balance with such a meeting (or for a single product, with its falling apart at kT/h). They're forward rates, in the limit of high pressure, with any complex in a steady state. An error of 10 kJ/mol changes one eightfold at 300 °C. The shared entropies' error can be tenfold too, and isn't in the spread."}, "known_errors": ["Against measurements on small molecules, ωB97M-V missed three of our five marks. Its reaction enthalpies are off by 7 kJ/mol on average (8%) in 27 cases with no transition metal, which passed, and by 20 (24%) in 14 with one, which missed. Its 16 rates of abstraction are off threefold on average, which passed. Its 12 other rates are off twentyfold, and their changes between like cases by 106%, which missed. The worst are its only two of transition metals: Ti(NMe2)4 with NH3 is ten million times too slow, for no known reason, and Fe(CO)4 with H2, which changes spin, 20,000 times too fast. Its 20 activation energies are off by 7 kJ/mol (42%), which missed. In that order CCSD(T), which lacks that Ti case, is off by 6%, 16%, elevenfold, eightfold and 21%. Four more cases have no calculated rate. Nearly all the rates are of silanes and germanes, and none is of Mo, W, Ru, Rh or Ir, nor of an exchange between centres, a silylation, an addition to an oxo or a transfer of O.", "In 47 random cases with a rate, most of them small, a separate search from other random starts gave one over ten times higher in 1 (2%), by 300,000 times, and over ten times lower in 2.", "DFT refines only the potential's lowest saddle for a stage, unless that fails. "], "molecules": {"SiBr4": {"spin": "singlet", "reacting_bonds": ["Si–Br 2.18 Å, order 1.26"], "charges_e": ["Si +0.25"], "dipole_D": 0.01, "symmetry_number": 12}, "HCOOH": {"spin": "singlet", "reacting_bonds": ["H–O 0.97 Å, order 0.95"], "dipole_D": 1.52, "symmetry_number": 1}, "SiBr3OCHO": {"spin": "singlet", "reacting_bonds": ["Si–O 1.66 Å, order 1.11; summed over that group's 2 donor atoms, 1.17"], "charges_e": ["Si +0.34"], "dipole_D": 1.56, "symmetry_number": 1}, "HBr": {"spin": "singlet", "reacting_bonds": ["H–Br 1.42 Å, order 0.99"], "dipole_D": 0.95, "symmetry_number": 1}}, "reaction_enthalpy_at_298_K_kJ_mol": {"ωB97M-V": -3.6, "PW6B95-D3(BJ)": 2.1, "PBE0-D3(BJ)": 7.7, "r²SCAN-D4": -1.1, "CCSD(T)": -5.9, "range": "13.6 kJ/mol, of values near zero", "signs": "differ"}, "of_which_zero_point_kJ_mol": -11.6, "reaction_entropy_at_298_K_J_mol_K": -4.6, "ωB97M-V_reaction_free_energy_at_1_bar_kJ_mol": {"100 °C": -1.7, "200 °C": -1.1, "300 °C": -0.7, "400 °C": -0.4}, "paths": [{"whole_spin": "singlet", "tries": 192, "path": "The lowest found. A lower one may exist.", "stages": [{"saddle_between": "the reactants' complex and the products' complex, by descents in DFT", "imaginary_mode_cm-1": "159i", "enthalpy_over_the_free_reactants_at_298_K_kJ_mol": {"ωB97M-V": 72.0, "PW6B95-D3(BJ)": 73.4, "PBE0-D3(BJ)": 66.5, "r²SCAN-D4": 61.3, "CCSD(T)": 79.3, "range": "18.0 kJ/mol, 26% of their mean size", "signs": "agree"}, "of_which_zero_point_kJ_mol": -4.7, "entropy_at_298_K_J_mol_K": -169.8, "parting": ["Si–Br 2.75 Å, order 0.49", "H–O 1.14 Å, order 0.56"], "forming": ["Si–O 1.74 Å, order 0.88", "H–Br 1.77 Å, order 0.47"], "charge_on_the_first_reactants_atoms_e": -0.21, "structure_Å": "Br 0.00 0.00 0.00; Si -1.02 2.55 0.09; Br -1.88 4.63 -0.05; Br 0.95 3.07 0.89; Br -2.62 1.62 1.26; O -1.07 2.35 -1.63; C -0.24 2.03 -2.55; H -0.48 2.42 -3.55; O 0.78 1.33 -2.41; H 0.71 0.76 -1.43"}]}], "rates": {"°C": [100, 200, 300, 400], "log10_rate_constant_cm3_per_molecule_and_s": {"ωB97M-V": [-25.4, -23.1, -21.6, -20.5], "PW6B95-D3(BJ)": [-25.6, -23.3, -21.7, -20.6], "PBE0-D3(BJ)": [-24.6, -22.5, -21.1, -20.1], "r²SCAN-D4": [-23.9, -21.9, -20.6, -19.7], "CCSD(T)": [-26.4, -23.9, -22.3, -21.1], "range": [2.5, 2.0, 1.7, 1.4]}, "ωB97M-V_log10_chance_per_collision": [-15.9, -13.7, -12.2, -11.2], "ωB97M-V_limited_at_300_°C_by": "a saddle", "ωB97M-V_tunnelling_factor_at_the_highest_saddle": [1.0, 1.0, 1.0, 1.0]}, "doubts": ["Some of these results are doubtful; see the notes after them."], "notes_on_the_results": {"doubts": ["On the potential the singlet saddle's descent towards the reactants stops in a strained form, about 77 kJ/mol over them. The way between the two wasn't sought, so the barrier may be higher."]}, "run_times": ["search over shapes, conformers and spins, with the learned potential OrbMol-v2, 4 runs (2 to 8 atoms): 14 to 30 s each on 4 vCPUs (AMD EPYC).", "ωB97X-D3(BJ) relaxations and vibrations, and single points in four functionals, in PySCF, 2 runs (5 to 8 atoms): 312 to 719 s each on 8 vCPUs (AMD EPYC).", "ωB97X-D3(BJ) relaxations and vibrations, and single points in four functionals, in PySCF, 2 runs (2 to 5 atoms): 10 to 63 s each on 4 vCPUs (AMD EPYC).", "search for a reaction's path, with the learned potential OrbMol-v2, 2 runs (10 atoms): 201 to 403 s each on 16 vCPUs (AMD EPYC).", "ωB97X-D3(BJ) saddle search and vibrations, and single points in four functionals, in PySCF (10 atoms): 2,814 s on 16 vCPUs (AMD EPYC).", "CCSD(T) in a triple-zeta basis, and MP2 in that and a quadruple-zeta one, in PySCF (10 atoms): 3,992 s on 32 vCPUs (AMD EPYC).", "CCSD(T) in a triple-zeta basis, and MP2 in that and a quadruple-zeta one, in PySCF, 2 runs (5 to 8 atoms): 351 to 1,624 s each on 16 vCPUs (AMD EPYC).", "CCSD(T) in a triple-zeta basis, and MP2 in that and a quadruple-zeta one, in PySCF, 2 runs (2 to 5 atoms): 6 to 26 s each on 4 vCPUs (AMD EPYC)."]}